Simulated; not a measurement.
{"property": "how strain changes a point defect's energies", "host": "silicon", "formula": "Si", "defect": "Au on a site of Si paired with an interstitial Mn", "symbol": "Au_Si–Mn_i", "method": "Plane-wave PAW DFT, in a supercell of 256 sites with one k-point away from Γ, Gaussian smearing of 0.01 eV and no symmetry, at 0 K and without vibrations, dispersion or spin–orbit coupling. Each charge starts from its own lowest site, structure and spin, which a search of many sites, rebonded shapes and random moves had found in r²SCAN and HSE06, without strain and with an older build. HSE06 relaxed the atoms to 0.005 eV/Å without strain, and to 0.01 at each strain of the series. DD-r²SCAN and r²SCAN each moved the atoms again, without strain. Each method has its own lattice and elastic constants, and its cutoff's middle is 390 eV in HSE06, 570 eV in DD-r²SCAN and 570 eV in r²SCAN. DD-r²SCAN is a dielectric-dependent global hybrid on r²SCAN, whose 8.5% of exact exchange is the inverse of r²SCAN's optical permittivity. G₀W₀ gives only the slope of the host's gap, on r²SCAN's orbitals and lattice and among 6×6×6 k-points, and warned that its gap or screening isn't converged. Each relaxed cell was searched for lower electronic states, with an open shell's net spin held. A strained one starts from the unstrained structure and magnetic order, so another form may come lower under strain. Dipoles come from the stress less the perfect supercell's, averaged over the defect's own symmetry. Charged formation energies have Kumagai and Oba's correction, with r²SCAN's static permittivity and its slope in the strain. Their dipoles take the band edge's own slope, in place of the program's estimated offset.", "known_error": "Against measurements, and as a share of their mean size, HSE06 missed the volumes of 12 dopants in Si, Ge, GaAs and diamond by 20% on average, the pressure shifts of 16 levels in Si, Ge, GaAs and InP by 19%, and the traceless dipoles of 6 defects in Si and diamond by 26%, with every clear sign right. Most of those levels' shifts are largely the band's own. No other host was checked, and so no oxide or nitride.", "definitions": "Strain and stress are positive in tension. The conventional cell's a lies along x and its b in the plane of x and y, and tensors are listed as xx, yy, zz, yz, xz and xy. The elastic dipole is minus the formation energy's slope in the strain, with the atoms' chemical potentials fixed. The relaxation volume is that energy's slope in the pressure, where 1 Å³ is 6.24 meV/GPa. It's the crystal's change of volume at a fixed number of sites. An atom's listed neighbours are only its nearest, and may leave out bonds that are over about a tenth longer. A charged defect's values depend on where its electrons go, and have the Fermi level tied to the valence band's top unless they name the conduction band. Where a strain splits either edge, dipoles and slopes take its mean, while the series takes the highest valence state and the lowest conduction one. Under biaxial strain the crystal is a film on the named plane with a free face, and under uniaxial stress a bar along the named direction with free sides, both by linear elasticity. Planes or directions that are alike in HSE06 are listed apart where another method tells them apart. They may be alike only by chance. Otherwise that method's state has less symmetry, or a slight distortion was averaged away in HSE06, and then which of them is singled out is arbitrary. Slopes are for the printed orientation under each equivalent plane or direction. The series takes at each sign the one that lowers the energy most, as if the defect could turn. Each charge is oriented and turned by itself, so the difference of two charges' printed slopes needn't be a level's.", "notes": [], "host_crystal": {"space_group": "Fd-3m", "a_b_c_Å": {"HSE06": [5.439, 5.439, 5.439], "DD-r²SCAN": [5.438, 5.438, 5.438], "r²SCAN": [5.444, 5.444, 5.444]}, "volume_per_atom_Å3": {"HSE06": 20.11, "DD-r²SCAN": 20.1, "r²SCAN": 20.17}, "bulk_modulus_GPa": {"HSE06": 98, "DD-r²SCAN": 99, "r²SCAN": 97}, "elastic_constants_in_HSE06_GPa": {"C11": 169, "C12": 63, "C44": 81}, "band_gap_eV": {"HSE06": 1.14, "DD-r²SCAN": 1.13, "r²SCAN": 0.77}, "gap_under_pressure_meV_per_GPa": {"HSE06": -17.8, "DD-r²SCAN": -17.0, "r²SCAN": -17.7, "G₀W₀": -15.4}, "dipole_to_add_per_unit_charge_for_the_conduction_band_in_HSE06_eV": [-1.7, -1.7, -1.7, 0.0, 0.0, 0.0]}, "states": [{"charge": 1, "net_spin_μB": 3, "structure_in_HSE06": {"point_group_within_0.04_Å": "3m", "in_words": "One Au has 1 Si at 2.34 Å, 3 Si at 2.50 Å and 1 Mn at 2.57 Å, and lies 0.22 Å from a site of Si, which in the perfect crystal has 4 neighbours at a mean 2.35 Å. One Mn lies between the sites, with 3 Si at 2.51 Å, 1 Au at 2.57 Å and 6 Si at 2.72 to 2.76 Å. The largest moments, in μB, are 3.90 on Mn, -0.27 on Au, -0.14 on Si and -0.14 on Si.", "nearest_atoms_Å": ["Au 0.74 0.74 -0.74", "Mn -0.74 -0.74 0.74", "Si 2.09 2.09 -2.09", "Si -0.79 1.98 0.79", "Si -0.79 -0.79 -1.98", "Si 1.98 -0.79 0.79", "Si -2.20 -2.20 -0.69", "Si 0.69 -2.20 2.20", "Si -2.20 0.69 2.20", "Si -0.74 -0.75 3.50", "Si -0.74 -3.50 0.75", "Si -3.50 -0.75 0.75"]}, "Bader_charges_and_volumes_in_HSE06": "Au -1.18 e and 27.4 Å³; Mn +0.81 e and 11.8 Å³", "elastic_dipole_eV": {"HSE06": [7.5, 7.5, 7.5, -3.2, -3.2, 3.2], "DD-r²SCAN": [6.8, 6.8, 6.8, -3.2, -3.2, 3.2], "r²SCAN": [5.9, 5.9, 5.9, -3.2, -3.2, 3.2]}, "relaxation_volume_Å3": {"HSE06": 12.3, "DD-r²SCAN": 11.1, "r²SCAN": 9.7}, "relaxation_volume_with_the_Fermi_level_at_the_conduction_band_Å3": {"HSE06": 9.5, "DD-r²SCAN": 8.4, "r²SCAN": 6.9}, "slopes_of_the_formation_energy": {"meV_per_%_of_biaxial_strain": {"(0 0 1), (0 1 0), (1 0 0)": {"HSE06": -95, "DD-r²SCAN": -87, "r²SCAN": -74}}, "meV_per_%_of_strain_under_uniaxial_stress": {"[1 1 0], [1 0 -1], [0 1 -1]": {"HSE06": -78, "DD-r²SCAN": -74, "r²SCAN": -69}, "[1 -1 0], [0 1 1], [1 0 1]": {"HSE06": -10, "DD-r²SCAN": -7, "r²SCAN": -1}}}}, {"charge": 0, "net_spin_μB": 4, "structure_in_HSE06": {"point_group_within_0.04_Å": "m", "in_words": "One Au has 4 Si at 2.33 to 2.47 Å and 1 Mn at 2.54 Å, and lies 0.19 Å from a site of Si, which in the perfect crystal has 4 neighbours at a mean 2.35 Å. One Mn lies between the sites, with 3 Si at 2.50 Å, 1 Au at 2.54 Å and 6 Si at 2.72 to 2.77 Å. The largest moments, in μB, are 3.94 on Mn and -0.12 on Au.", "nearest_atoms_Å": ["Mn 0.75 -0.73 0.73", "Au -0.75 0.73 -0.73", "Si -2.05 2.10 -2.10", "Si -2.02 -0.74 0.75", "Si 0.82 -0.69 -2.00", "Si 0.82 2.00 0.69", "Si 2.21 0.73 2.15", "Si 2.21 -2.15 -0.73", "Si -0.72 -2.16 2.16", "Si 0.75 -3.46 0.72", "Si 0.75 -0.72 3.46", "Si 3.52 -0.72 0.72"]}, "Bader_charges_and_volumes_in_HSE06": "Au -1.26 e and 27.3 Å³; Mn +0.82 e and 11.7 Å³", "elastic_dipole_eV": {"HSE06": [9.7, 6.5, 6.5, -4.4, 0.6, -0.6], "DD-r²SCAN": [8.0, 4.7, 8.0, -3.0, -0.6, -3.0], "r²SCAN": [7.3, 3.4, 7.3, -2.8, -0.2, -2.8]}, "relaxation_volume_Å3": {"HSE06": 12.4, "DD-r²SCAN": 11.2, "r²SCAN": 10.0}, "slopes_of_the_formation_energy": {"meV_per_%_of_biaxial_strain": {"(0 0 1)": {"HSE06": -114, "DD-r²SCAN": -69, "r²SCAN": -54}, "(0 1 0)": {"HSE06": -114, "DD-r²SCAN": -126, "r²SCAN": -122}, "(1 0 0)": {"HSE06": -59, "DD-r²SCAN": -69, "r²SCAN": -54}}, "meV_per_%_of_strain_under_uniaxial_stress": {"[1 1 0]": {"HSE06": -46, "DD-r²SCAN": 0, "r²SCAN": 5}, "[1 -1 0]": {"HSE06": -60, "DD-r²SCAN": -64, "r²SCAN": -55}, "[1 0 -1]": {"HSE06": -46, "DD-r²SCAN": -65, "r²SCAN": -59}, "[0 1 1]": {"HSE06": 20, "DD-r²SCAN": 0, "r²SCAN": 5}, "[1 0 1]": {"HSE06": -60, "DD-r²SCAN": -53, "r²SCAN": -55}, "[0 1 -1]": {"HSE06": -74, "DD-r²SCAN": -64, "r²SCAN": -55}}}}, {"charge": -1, "net_spin_μB": 5, "structure_in_HSE06": {"point_group_within_0.04_Å": "3m", "in_words": "One Mn lies between the sites, with 3 Si at 2.50 Å, 1 Au at 2.52 Å and 6 Si at 2.73 to 2.75 Å. One Au has 4 Si at 2.32 to 2.43 Å and 1 Mn at 2.52 Å, and lies 0.16 Å from a site of Si, which in the perfect crystal has 4 neighbours at a mean 2.35 Å. The largest moments, in μB, are 3.99 on Mn.", "nearest_atoms_Å": ["Mn 0.73 -0.73 0.73", "Au -0.73 0.73 -0.73", "Si -2.07 2.07 -2.07", "Si 0.72 -0.73 -2.02", "Si -2.02 -0.73 0.73", "Si 0.73 2.02 0.73", "Si -0.76 -2.15 2.15", "Si 2.15 0.76 2.15", "Si 2.15 -2.15 -0.76", "Si 3.46 -0.72 0.72", "Si 0.72 -3.46 0.72", "Si 0.72 -0.72 3.46"]}, "Bader_charges_and_volumes_in_HSE06": "Mn +0.83 e and 11.6 Å³; Au -1.33 e and 27.2 Å³", "elastic_dipole_eV": {"HSE06": [7.9, 7.9, 7.9, -0.6, 0.6, -0.6], "DD-r²SCAN": [7.2, 7.2, 7.2, -0.5, 0.5, -0.5], "r²SCAN": [6.3, 6.3, 6.3, -0.5, 0.5, -0.5]}, "relaxation_volume_Å3": {"HSE06": 13.0, "DD-r²SCAN": 11.7, "r²SCAN": 10.5}, "relaxation_volume_with_the_Fermi_level_at_the_conduction_band_Å3": {"HSE06": 15.8, "DD-r²SCAN": 14.5, "r²SCAN": 13.3}, "slopes_of_the_formation_energy": {"meV_per_%_of_biaxial_strain": {"(0 0 1), (0 1 0), (1 0 0)": {"HSE06": -100, "DD-r²SCAN": -92, "r²SCAN": -80}}, "meV_per_%_of_strain_under_uniaxial_stress": {"[1 1 0], [1 0 -1], [0 1 1]": {"HSE06": -40, "DD-r²SCAN": -37, "r²SCAN": -33}, "[1 -1 0], [1 0 1], [0 1 -1]": {"HSE06": -53, "DD-r²SCAN": -48, "r²SCAN": -42}}}}], "levels": [{"transition": "(+1/0)", "above_the_valence_band_eV": {"HSE06": 0.48, "DD-r²SCAN": 0.47, "r²SCAN": 0.32}, "growth_of_its_distance_from_the_valence_band_meV_per_GPa": {"HSE06": 1, "DD-r²SCAN": 1, "r²SCAN": 2}, "growth_of_its_distance_from_the_conduction_band_meV_per_GPa": {"HSE06": -18, "DD-r²SCAN": -18, "r²SCAN": -19}}, {"transition": "(0/-1)", "above_the_valence_band_eV": {"HSE06": 0.82, "DD-r²SCAN": 0.82, "r²SCAN": 0.65}, "growth_of_its_distance_from_the_valence_band_meV_per_GPa": {"HSE06": 3, "DD-r²SCAN": 3, "r²SCAN": 3}, "growth_of_its_distance_from_the_conduction_band_meV_per_GPa": {"HSE06": -21, "DD-r²SCAN": -20, "r²SCAN": -21}}], "agreement_of_the_methods": "Each of the defect's volumes and slopes has 3 methods. Of the 22 that aren't close to zero, they differ on the sign of 2 (the uniaxial slope for the charge 0 on [1 1 0] and the uniaxial slope for the charge 0 on [0 1 1]), and their range is a median 20% of the largest size. They agree on the order of the charges' volumes.", "series_in_HSE06": {"hydrostatic_pressure": {"volume_change_%": [-1.5, 0.0, 1.5], "pressure_GPa": [1.52, 0.0, -1.42], "band_gap_eV": [1.109, 1.136, 1.162], "charge_+1": {"change_in_formation_energy_meV": [114, 0, -112], "the_same_at_the_conduction_band_meV": [87, 0, -86], "mean_distance_from_Au_to_its_4_nearest_Si_Å": [2.445, 2.456, 2.467], "mean_distance_from_Mn_to_its_9_nearest_Si_Å": [2.649, 2.664, 2.678]}, "charge_0": {"change_in_formation_energy_meV": [115, 0, -113], "mean_distance_from_Au_to_its_4_nearest_Si_Å": [2.417, 2.427, 2.437], "mean_distance_from_Mn_to_its_9_nearest_Si_Å": [2.648, 2.662, 2.676]}, "charge_-1": {"change_in_formation_energy_meV": [120, 0, -118], "mean_distance_from_Mn_to_its_9_nearest_Si_Å": [2.648, 2.662, 2.676], "mean_distance_from_Au_to_its_4_nearest_Si_Å": [2.394, 2.404, 2.413]}, "(+1/0)_above_the_valence_band_eV": [0.476, 0.475, 0.474], "(0/-1)_above_the_valence_band_eV": [0.826, 0.821, 0.816]}, "biaxial_strain_on_(0 0 1)_unless_another_is_named": {"strain_%": [-2.0, -1.0, 0.0, 1.0, 2.0], "stress_GPa": [-3.92, -1.9, 0.0, 1.8, 3.49], "volume_change_per_unit_strain": 1.26, "band_gap_eV": [0.89, 1.015, 1.136, 0.965, 0.799], "rise_of_the_valence_top_beyond_its_mean_slope_meV": [97, 46, 0, 86, 169], "what_spin–orbit_coupling_would_add_to_that_rise_meV": [0, 0, 0, -14, -16], "charge_+1": {"change_in_formation_energy_meV": [200, 119, 0, -24, -67], "the_same_at_the_conduction_band_meV": [-47, -2, 0, -195, -404], "mean_distance_from_Au_to_its_4_nearest_Si_Å": [2.433, 2.445, 2.456, 2.464, 2.473], "mean_distance_from_Mn_to_its_9_nearest_Si_Å": [2.641, 2.652, 2.664, 2.676, 2.689]}, "charge_0": {"plane": ["(1 0 0)", "(1 0 0)", null, "(0 0 1)", "(0 0 1)"], "change_in_formation_energy_meV": [98, 54, 0, -147, -309], "mean_distance_from_Au_to_its_4_nearest_Si_Å": [2.409, 2.418, 2.427, 2.434, 2.443], "mean_distance_from_Mn_to_its_9_nearest_Si_Å": [2.638, 2.65, 2.662, 2.674, 2.687]}, "charge_-1": {"change_in_formation_energy_meV": [88, 50, 0, -189, -381], "mean_distance_from_Mn_to_its_9_nearest_Si_Å": [2.639, 2.65, 2.662, 2.674, 2.685], "mean_distance_from_Au_to_its_4_nearest_Si_Å": [2.389, 2.396, 2.404, 2.412, 2.421]}, "(+1/0)_above_the_valence_band_eV": [0.374, 0.41, 0.475, 0.352, 0.234], "(0/-1)_above_the_valence_band_eV": [0.812, 0.818, 0.821, 0.78, 0.749]}, "uniaxial_stress_along_[1 1 0]_unless_another_is_named": {"strain_%": [-1.0, 0.0, 1.0], "stress_GPa": [-1.76, 0.0, 1.7], "volume_change_per_unit_strain": 0.59, "band_gap_eV": [1.027, 1.136, 1.048], "rise_of_the_valence_top_beyond_its_mean_slope_meV": [74, 0, 40], "what_spin–orbit_coupling_would_add_to_that_rise_meV": [-13, 0, -5], "charge_+1": {"direction": ["[1 -1 0]", null, "[1 1 0]"], "change_in_formation_energy_meV": [81, 0, -47], "the_same_at_the_conduction_band_meV": [-28, 0, -135], "mean_distance_from_Au_to_its_4_nearest_Si_Å": [2.453, 2.456, 2.461], "mean_distance_from_Mn_to_its_9_nearest_Si_Å": [2.658, 2.664, 2.669]}, "charge_0": {"direction": ["[0 1 1]", null, "[0 1 -1]"], "change_in_formation_energy_meV": [-23, 0, -75], "mean_distance_from_Au_to_its_4_nearest_Si_Å": [2.424, 2.427, 2.432], "mean_distance_from_Mn_to_its_9_nearest_Si_Å": [2.656, 2.662, 2.667]}, "charge_-1": {"direction": ["[1 1 0]", null, "[1 -1 0]"], "change_in_formation_energy_meV": [-36, 0, -94], "mean_distance_from_Mn_to_its_9_nearest_Si_Å": [2.656, 2.662, 2.667], "mean_distance_from_Au_to_its_4_nearest_Si_Å": [2.402, 2.404, 2.409]}, "(+1/0)_above_the_valence_band_eV": [0.371, 0.475, 0.448], "(0/-1)_above_the_valence_band_eV": [0.809, 0.821, 0.802]}}, "run_times": ["HSE06 relaxation and search for lower states of the perfect supercell, in the DFT code (256 atoms): 30 s on one H200.", "HSE06 relaxation and search for lower states, in the DFT code, 4 runs (257 atoms): 45 to 64 s each on one H100.", "HSE06 relaxations and searches for lower states under strain of the perfect supercell, in the DFT code, 2 runs (256 atoms): 59 to 105 s each on one H100.", "HSE06 relaxations and searches for lower states under strain of the perfect supercell, in the DFT code, 5 runs (256 atoms): 60 to 110 s each on one H200.", "HSE06 relaxations and searches for lower states under strain, in the DFT code, 3 runs (257 atoms): 298 to 345 s each on one H100.", "DD-r²SCAN relaxation and search for lower states of the perfect supercell, in the DFT code (256 atoms): 62 s on one H200.", "DD-r²SCAN relaxation and search for lower states, in the DFT code, 3 runs (257 atoms): 84 to 176 s each on one H100.", "r²SCAN relaxation and search for lower states of the perfect supercell, in the DFT code (256 atoms): 229 s on 16 vCPUs (AMD EPYC).", "r²SCAN relaxation and search for lower states, in the DFT code, 3 runs (257 atoms): 547 to 1,579 s each on 16 vCPUs (Intel Xeon 6975P-C, Intel Xeon Platinum 8488C)."]}